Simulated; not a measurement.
{"material": "amorphous Ge₃₃As₆Te₆₁", "family": "chalcogenide glasses", "design": {"Ge": 33, "As": 6, "Sb": 0, "Si": 0, "Ga": 0, "chalcogens": {"Te": 100}}, "nominal_atomic_percent": {"Ge": 33, "As": 6, "Te": 61.0}, "method": "One small cell of this glass, which a learned potential quenched from the melt. r²SCAN-D3 in the DFT code relaxed the atoms without spin, in a cell whose volume the potential had set, and HSE06 was run on the result. A gap lies between a cell's highest filled and lowest empty levels at Γ. The gap without tail states leaves about four orbitals per hundred atoms out of each band. The formation energy is from the elements' crystals, with no correction. The quench is many orders of magnitude faster than any real melt's, and the glass has no hydrogen or pores, so a deposited film may be denser or lighter. This composition may crystallise or unmix when it is really melted. In tests r²SCAN-D3 lowered the potential's resting cells by 20 to 75 meV/atom, so the potential's structures are approximate.", "check_against_measurements": "None of these values has been checked against measurements.", "atoms_in_the_cell": {"As": 6, "Ge": 26, "Te": 49}, "shows_crystalline_order": false, "formation_energy_ev_per_atom": 0.042, "r2scan_gap_ev": 0.718, "r2scan_gap_without_tail_states_ev": 1.124, "hse06_gap_ev": 1.038, "hse06_gap_without_tail_states_ev": 1.478, "relaxation": {"converged": true, "steps": 28, "energy_change_ev": -2.544, "largest_force_left_ev_per_angstrom": 0.031}, "structure_from_the_learned_potential": {"cubic_cell_side_angstrom": 13.907, "positions_angstrom": {"As": [[0.859, 11.795, 0.246], [0.3, 9.745, 1.545], [10.599, 12.145, 1.23], [11.879, 6.018, 9.535], [0.482, 9.128, 7.529], [11.05, 11.365, 12.841]], "Ge": [[5.18, 3.294, 13.861], [0.619, 4.814, 6.812], [0.693, 11.57, 8.218], [9.894, 9.34, 8.803], [6.033, 10.235, 10.755], [7.655, 0.777, 6.386], [3.392, 4.495, 2.225], [4.355, 13.808, 1.122], [1.152, 1.518, 1.058], [5.592, 0.784, 4.834], [6.005, 2.871, 9.537], [0.448, 5.594, 9.168], [1.225, 7.242, 3.982], [11.653, 0.497, 1.025], [1.148, 11.405, 4.265], [5.609, 4.289, 6.421], [12.823, 2.846, 10.984], [7.612, 9.081, 5.732], [5.746, 7.679, 2.399], [6.423, 10.945, 6.945], [7.471, 0.137, 12.659], [9.083, 2.567, 3.448], [6.094, 6.729, 12.639], [12.43, 4.423, 3.928], [8.289, 9.222, 10.7], [11.981, 10.372, 2.358]], "Te": [[6.52, 3.123, 3.533], [7.794, 6.642, 10.668], [1.007, 4.158, 1.017], [9.921, 2.472, 0.953], [5.852, 7.297, 4.991], [11.705, 4.999, 11.947], [3.185, 1.138, 3.079], [13.166, 0.772, 12.732], [9.877, 4.714, 4.636], [4.659, 5.021, 8.915], [1.382, 3.558, 10.491], [3.256, 7.244, 1.656], [1.891, 7.751, 9.307], [9.785, 0.516, 4.902], [10.566, 8.159, 2.561], [2.33, 9.241, 5.573], [1.483, 13.132, 6.318], [7.276, 2.746, 11.93], [7.71, 12.837, 8.353], [12.37, 12.503, 9.204], [11.527, 2.517, 8.674], [6.363, 10.21, 1.995], [12.059, 8.592, 10.048], [5.527, 12.721, 11.475], [7.911, 3.115, 7.663], [4.847, 12.053, 5.213], [3.866, 2.076, 6.517], [4.515, 0.781, 8.922], [9.755, 13.321, 11.6], [12.875, 6.519, 5.702], [4.843, 9.629, 8.528], [8.54, 10.464, 3.698], [4.08, 5.13, 12.25], [6.994, 13.752, 1.321], [12.427, 6.229, 1.738], [2.276, 12.205, 10.196], [3.496, 1.284, 12.954], [13.422, 2.441, 6.679], [2.601, 5.114, 5.033], [12.486, 10.896, 4.841], [0.943, 10.424, 11.89], [13.201, 0.911, 3.027], [13.485, 8.173, 13.502], [9.242, 9.485, 13.1], [4.782, 8.976, 12.664], [7.279, 6.076, 0.982], [9.362, 7.6, 6.964], [10.34, 11.622, 7.459], [3.352, 11.391, 1.078]]}}, "structure_relaxed_by_dft": {"cubic_cell_side_angstrom": 13.907, "positions_angstrom": {"As": [[0.665, 11.707, 0.526], [0.207, 9.671, 1.963], [10.505, 12.224, 1.271], [11.825, 5.948, 9.278], [0.586, 8.916, 7.596], [10.94, 11.302, 12.941]], "Ge": [[5.526, 3.05, 13.752], [0.496, 5.002, 6.686], [0.881, 11.218, 8.559], [10.061, 9.601, 8.809], [6.248, 10.258, 10.724], [7.888, 0.632, 6.381], [3.543, 4.772, 1.413], [4.119, 13.877, 1.103], [1.123, 1.668, 1.216], [5.769, 0.781, 5.169], [5.895, 2.603, 9.437], [0.429, 5.579, 9.088], [1.346, 7.384, 3.988], [11.633, 0.538, 0.988], [1.138, 11.594, 4.499], [5.324, 4.369, 6.447], [12.765, 2.871, 10.969], [7.464, 9.451, 5.591], [5.99, 7.778, 2.242], [5.996, 11.08, 6.729], [7.296, 13.802, 12.553], [9.052, 2.566, 3.398], [6.25, 6.736, 12.586], [12.449, 4.661, 3.67], [8.533, 9.269, 10.76], [11.89, 10.503, 2.533]], "Te": [[6.405, 2.672, 3.455], [7.716, 6.79, 10.427], [0.965, 4.344, 1.042], [9.75, 2.351, 0.833], [6.316, 7.276, 4.769], [11.459, 4.989, 11.717], [3.111, 1.337, 3.07], [13.12, 0.841, 12.667], [9.777, 4.884, 4.23], [4.662, 4.849, 9.054], [1.313, 3.598, 10.495], [3.411, 7.479, 1.727], [1.926, 7.658, 9.514], [10.054, 0.624, 4.862], [10.143, 8.533, 2.68], [2.411, 9.329, 5.614], [1.477, 12.956, 6.799], [7.389, 2.441, 11.632], [7.602, 12.581, 8.079], [12.821, 12.193, 9.909], [11.711, 2.402, 8.526], [6.568, 10.258, 1.538], [12.234, 8.555, 9.829], [5.302, 12.658, 11.413], [7.764, 2.981, 7.601], [4.823, 12.323, 4.688], [3.823, 2.056, 6.469], [4.254, 0.652, 8.842], [9.5, 12.968, 11.51], [12.766, 6.681, 5.53], [4.92, 9.524, 8.536], [8.392, 10.905, 3.614], [4.215, 5.057, 12.482], [6.779, 13.773, 1.201], [11.679, 6.319, 1.576], [2.367, 11.502, 10.703], [3.489, 1.389, 12.924], [13.728, 2.462, 6.681], [2.587, 5.178, 5.133], [12.398, 11.115, 4.983], [0.672, 10.064, 12.385], [13.047, 1.042, 3.085], [13.825, 7.628, 0.292], [9.563, 9.064, 13.125], [4.979, 9.025, 12.711], [7.463, 6.05, 0.907], [9.358, 8.138, 6.799], [10.822, 12.033, 8.113], [3.218, 11.431, 1.127]]}}, "run_times": ["a learned potential's quench at 0.5 K/ps in LAMMPS, 4 melts to a run, 4 runs (400 atoms): 5,600 to 6,013 s each on 4 vCPUs (AMD EPYC).", "a learned potential's quench of 6 small cells in LAMMPS (78 atoms): 194 s on 4 vCPUs (AMD EPYC).", "r²SCAN-D3 relaxation, 6 runs (78 to 81 atoms): 100 to 333 s each on 16 vCPUs (AMD EPYC, Intel Xeon).", "r²SCAN-D3 single point, 6 runs (78 to 81 atoms): 9 to 23 s each on 16 vCPUs (AMD EPYC, Intel Xeon).", "HSE06 single point, 6 runs (78 to 81 atoms): 28 to 55 s each on 16 vCPUs (AMD EPYC, Intel Xeon)."]}